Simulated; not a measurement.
{"series": "Adsorption of the compounds MMe3 on hydroxylated wurtzite ZnO(10-10), with 3.0 terminal OH, 3.0 bridging OH and 3.0 H₂O per nm²", "what_changes": "the central atom M", "about": "These values are gathered from the members' own records, and the series may have further members that aren't given here. A pair of members is compared in the methods that have both. The methods disagree on it if two put it in opposite orders, each by more than any stated margin, and it's otherwise too close to tell if one is within that margin. Signs are counted likewise. A percentage is null where the mean size is within the margin. Agreement between methods doesn't show that they're right.", "quantities": [{"quantity": "adsorption energy, in eV", "methods_and_checks": ["Plane-wave PAW DFT, with one adsorbate in a periodic slab's cell. A learned potential proposed the poses, r²SCAN+rVV10 relaxed the best, and the other functionals took its lowest structure, which they relaxed again on metals and left as it was elsewhere, so another form may be lower in them. Each value is for the lowest structure found in which the adsorbate stays whole, counted from the clean slab and the free adsorbate, and is negative for binding. A member that reacted in every start, or in effect in its lowest structure, is missing. Reactions weren't searched for and no barrier was calculated, so a member with no remark on a lower product may be only metastable too. Members can also differ in their cell, as each one's coverage shows, and unlike surfaces in their slab's thickness and in how fully they're ended."], "members": [{"member": "AlMe3", "note": "0.7 per nm²; Al bonded to the surface's O at 1.87 Å, with 1 O–H bond of the slab opened; counted from the monomer, though its vapour can be largely dimers; its class is unchecked against measurements", "r²SCAN+rVV10": -1.63, "rev-vdW-DF2": -1.35, "RPBE-D3": -1.47, "HSE06-D3": -1.62, "ωB97M-V": -1.59}, {"member": "GaMe3", "note": "0.7 per nm²; Ga bonded to the surface's O at 2.03 Å, with 1 O–H bond of the slab opened; its class is unchecked against measurements", "r²SCAN+rVV10": -1.07, "rev-vdW-DF2": -0.81, "RPBE-D3": -0.93, "HSE06-D3": -1.04, "ωB97M-V": -1.02}, {"member": "InMe3", "note": "0.7 per nm²; In bonded to the surface's O at 2.26 Å, with 1 O–H bond of the slab opened; its class is unchecked against measurements", "r²SCAN+rVV10": -1.07, "rev-vdW-DF2": -0.81, "RPBE-D3": -0.92, "HSE06-D3": -1.04, "ωB97M-V": -1.02}], "agreement": {"margin": 0.05, "all methods": {"on_each_member's_sign": {"agree": 3, "disagree": 0}, "on_each_pair's_order": {"agree": 2, "disagree": 0, "too_close_to_tell": 1}}, "rev-vdW-DF2 against r²SCAN+rVV10": {"on_each_member's_sign": {"agree": 3, "disagree": 0}, "on_each_pair's_order": {"agree": 2, "disagree": 0, "too_close_to_tell": 1}, "mean_difference": 0.267, "mean_absolute_difference_as_percent_of_the_mean_size": 21.2, "mean_absolute_difference_in_changes_between_members_as_percent_of_their_mean_size": 3.6}, "RPBE-D3 against r²SCAN+rVV10": {"on_each_member's_sign": {"agree": 3, "disagree": 0}, "on_each_pair's_order": {"agree": 2, "disagree": 0, "too_close_to_tell": 1}, "mean_difference": 0.15, "mean_absolute_difference_as_percent_of_the_mean_size": 11.9, "mean_absolute_difference_in_changes_between_members_as_percent_of_their_mean_size": 3.6}, "HSE06-D3 against r²SCAN+rVV10": {"on_each_member's_sign": {"agree": 3, "disagree": 0}, "on_each_pair's_order": {"agree": 2, "disagree": 0, "too_close_to_tell": 1}, "mean_difference": 0.0233, "mean_absolute_difference_as_percent_of_the_mean_size": 1.9, "mean_absolute_difference_in_changes_between_members_as_percent_of_their_mean_size": 3.6}, "ωB97M-V against r²SCAN+rVV10": {"on_each_member's_sign": {"agree": 3, "disagree": 0}, "on_each_pair's_order": {"agree": 2, "disagree": 0, "too_close_to_tell": 1}, "mean_difference": 0.0467, "mean_absolute_difference_as_percent_of_the_mean_size": 3.7, "mean_absolute_difference_in_changes_between_members_as_percent_of_their_mean_size": 1.8}}}]}